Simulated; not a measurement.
{"material": "P2₁2₁2₁ BeO₂H₂(001) on F-43m BAs(110)", "family": "junctions of semiconductors and insulators", "design": {"substrate": "BAs", "film": "BeO2H2", "fit": 1}, "method": "One abrupt interface between two stoichiometric slabs in vacuum, at 0 K, with the film strained to the substrate. Indices are on the axes of each space group's standard setting. Each crystal was relaxed beforehand in r²SCAN+rVV10 in VASP. The learned potential PET-MAD ranked its faces and endings, and with D3 chose the arrangement, and but for magnetic metals and some other magnets set the film's thinning and inner displacements and each slab's far face, which DFT holds as they are. r²SCAN+rVV10 in our DFT code (PAW, 480 eV, dipole correction) relaxed up to 6 Å on each side of the interface, and the same atoms of each slab alone, for up to three pairs of endings. The values are those of the pair with the highest work of separation less the cost of its two cuts, which is the potential's less what the bare slabs gain in DFT. Band edges are those of the unstrained bulk crystals in HSE06, plus any spin–orbit shift from r²SCAN in VASP, lined up by the atoms' potentials in each slab's middle, and followed to the interface along any field there.", "check_against_measurements": {"summary": "The valence offsets were compared with published measurements on 103 pairs, whatever face was measured, and the conduction offsets on 40, many of them derived from measured gaps. They were 0.91 and 0.93 eV off (root mean square). Half of the valence offsets were within 0.38 eV, but 19 missed by over 1 eV, and the worst by 3.9 eV. Sorted afterwards, those with a face that is said to be made neutral by a partly filled plane, or with a warning of a field, did no better than predicting no change, and those with a gap of over 6 eV were about 1.2 eV off. The work and the dipole are unchecked. About a fifth of the library was added after this comparison: most of its magnets, ordered alloys and semimetals, every crystal of over 24 atoms, and those with Pr, Nd or a noble gas.", "properties": {"valence offset": {"bar": "missed, with a mean error in a change of 0.92 eV, against a bar of 0.35 and 1.76 for predicting no change", "least_change_taken_as_resolved": "0.95 eV"}, "conduction offset": {"bar": "missed, with a mean error in a change of 0.70 eV, against a bar of 0.35 and 1.42 for predicting no change", "least_change_taken_as_resolved": "0.95 eV"}}}, "known_limit": "Our DFT code often warns that a k-mesh, which is shifted off Γ, lacks the crystal's symmetry. For 107 bulk crystals with that warning, the HSE06 gaps were within 0.1 eV of VASP's. Its effect on the slabs is untested.", "warnings": ["Nothing tests how far the two crystals would react in time, or whether this interface could be grown. Other faces, endings or oxygen contents can give very different values."], "caution": "Some of these results are doubtful; see the notes after them.", "substrate": {"formula": "BAs", "space_group": "F-43m", "lattice_lengths_A": [4.78, 4.78, 4.78], "face": "(110)", "cells_in_the_ending": 1, "outer_planes_before_relaxing": "BAs, BAs at 1.7 Å", "on_the_relaxed_bare_face": "each element's outermost atom lies at a depth of 0.0 Å for As and 0.5 Å for B", "hse06_gap_eV": 1.75, "r2scan_rvv10_gap_without_spin_orbit_coupling_eV": 1.34, "spin_orbit_coupling_included": true, "bare_ionisation_energy_eV": 5.45, "bare_electron_affinity_eV": 3.69}, "film": {"formula": "BeO2H2", "space_group": "P2_12_12_1", "lattice_lengths_A": [4.432, 4.564, 6.957], "face": "(001)", "cells_in_the_ending": 1, "outer_planes_before_relaxing": "H, O at 0.4 Å, Be at 1.1 Å, OH at 1.6 Å (the cut goes through a plane of O₂H, and leaves it partly filled, with O)", "on_the_relaxed_bare_face": "each element's outermost atom lies at a depth of 0.0 Å for H, 0.5 Å for O and 1.3 Å for Be", "note": "The lattice lengths are the unstrained crystal's, and the bare levels the strained film's.", "hse06_gap_eV": 7.6, "r2scan_rvv10_gap_without_spin_orbit_coupling_eV": 6.24, "spin_orbit_coupling_included": false, "bare_ionisation_energy_eV": 8.42, "bare_electron_affinity_eV": 0.82}, "fit": "3 cells of BeO₂H₂(001) on 4 of BAs(110), with [010] along [001], in 64.6 Å² and 262 atoms; the film is strained by +4.7% and +1.7% in the plane and −2.5% along its normal", "values": {"valence_offset_eV": -4.82, "conduction_offset_eV": 1.03, "work_of_separation_J_per_m2": 0.99, "shortest_distance_across_A": 1.52, "interface_dipole_eV": -1.85, "alignment": "straddling (type I), with the lower conduction edge in BAs and the higher valence edge in BAs"}, "standard_errors": {}, "definitions": {"valence_offset_eV": "The film's valence edge less the substrate's.", "conduction_offset_eV": "The film's conduction edge less the substrate's.", "work_of_separation_J_per_m2": "The energy to part the interface into two relaxed slabs, with the film still strained.", "shortest_distance_across_A": "The shortest distance between an atom of the substrate and one of the film.", "interface_dipole_eV": "How far joining raises the film's levels against the substrate's, from where a common vacuum level puts them."}, "search": ["the learned potential PET-MAD, with D3's dispersion, relaxed 32 placings of 2 pairs of endings, and has a work of separation of 1.06 J/m² for this one", "BAs ends, before relaxing and in one cell of its face, in BAs, BAs at 1.7 Å", "BeO₂H₂ ends, before relaxing and in one cell of its face, in H, O at 0.4 Å, Be at 1.1 Å, OH at 1.6 Å (the cut goes through a plane of O₂H, and leaves it partly filled, with O)", "BeO₂H₂ is chiral, and the search may have laid it in either hand"], "other_endings": ["in the same DFT with BeO₂H₂ ending in OH, Be at 0.5 Å, OH at 1.2 Å, OH at 1.6 Å, which ranks 0.06 J/m² behind: valence offset −5.30 eV, conduction offset +0.55 eV, dipole −2.09 eV and work of separation 0.87 J/m², with a bare ionisation energy of 8.65 eV for BeO₂H₂ and O–B nearest across (its joined cell's furthest atom, of H, moved 2.64 Å; less sure, for a rearranged joined cell)"], "bonding": "shortest distance across 1.52 Å (O–B, the film's atom first); contacts within 1.17 times their covalent radii and 0.7 Å of both atoms' shortest: O–B 4.6 per nm² at 1.52–1.53 Å, Be–As 1.5 per nm² at 2.39 Å", "structure": {"cell_A": [[0.0, 4.78, 0.0], [-13.521, 0.0, 0.0], [0.0, 0.0, 53.76]], "symbols": "B As B As B As B As B As B As B As B As B As B As B As B As B As B As B As B As B As B As B As B As B As B As B As B As B As B As B As B As B As B As B As B As B As B As B As B As B As B As B As B As B As B As B As B As B As B As B As B As B As B As B As B As B As B As B As B As H O Be H O O H Be H O O H Be H O O H Be H O O H Be H O O H Be H O O H Be H O O H Be H O O H Be H O O H Be O H H O Be H O O H Be H O O H Be H O O H Be H O O H Be H O O H Be H O O H Be H O O H Be H O O H Be H O O H Be O H H O Be H O O H Be H O O H Be H O O H Be H O O H Be H O O H Be H O O H Be H O O H Be H O O H Be H O O H Be O H", "substrate_atoms": 112, "positions_from_the_learned_potential_A": [[-8.45, 2.12, 7.14], [-10.14, 1.12, 6.61], [-10.14, 4.78, 8.44], [-8.45, 3.61, 8.45], [-8.45, 2.38, 10.15], [-10.14, 1.19, 10.14], [-10.14, 0.0, 11.83], [-8.45, 3.59, 11.83], [-8.45, 2.39, 13.52], [-10.14, 1.2, 13.52], [-10.14, 0.0, 15.21], [-8.45, 3.59, 15.21], [-8.45, 2.39, 16.9], [-10.14, 1.2, 16.9], [-10.14, 4.78, 18.59], [-8.45, 3.59, 18.59], [-8.45, 2.39, 20.28], [-10.14, 1.2, 20.28], [-10.14, 0.0, 21.97], [-8.45, 3.59, 21.97], [-8.45, 2.39, 23.66], [-10.14, 1.2, 23.66], [-10.15, 0.02, 25.37], [-8.47, 3.59, 25.35], [-8.45, 2.43, 27.07], [-10.15, 1.22, 27.06], [-10.13, 0.01, 28.75], [-8.4, 3.59, 28.81], [-5.07, 2.12, 7.14], [-6.76, 1.12, 6.61], [-6.76, 4.78, 8.44], [-5.07, 3.61, 8.45], [-5.07, 2.38, 10.15], [-6.76, 1.19, 10.14], [-6.76, 0.0, 11.83], [-5.07, 3.59, 11.83], [-5.07, 2.39, 13.52], [-6.76, 1.2, 13.52], [-6.76, 0.0, 15.21], [-5.07, 3.59, 15.21], [-5.07, 2.39, 16.9], [-6.76, 1.2, 16.9], [-6.76, 4.78, 18.59], [-5.07, 3.59, 18.59], [-5.07, 2.39, 20.28], [-6.76, 1.2, 20.28], [-6.76, 0.0, 21.97], [-5.07, 3.59, 21.97], [-5.07, 2.39, 23.66], [-6.76, 1.2, 23.66], [-6.78, 4.77, 25.32], [-5.07, 3.58, 25.31], [-5.08, 2.34, 26.94], [-6.79, 1.21, 26.95], [-6.71, 0.01, 28.62], [-5.07, 3.54, 28.6], [-1.69, 2.12, 7.14], [-3.38, 1.12, 6.61], [-3.38, 4.78, 8.44], [-1.69, 3.61, 8.45], [-1.69, 2.38, 10.15], [-3.38, 1.19, 10.14], [-3.38, 0.0, 11.83], [-1.69, 3.59, 11.83], [-1.69, 2.39, 13.52], [-3.38, 1.2, 13.52], [-3.38, 0.0, 15.21], [-1.69, 3.59, 15.21], [-1.69, 2.39, 16.9], [-3.38, 1.2, 16.9], [-3.38, 4.78, 18.59], [-1.69, 3.59, 18.59], [-1.69, 2.39, 20.28], [-3.38, 1.2, 20.28], [-3.38, 0.0, 21.97], [-1.69, 3.59, 21.97], [-1.69, 2.39, 23.66], [-3.38, 1.2, 23.66], [-3.37, 4.75, 25.31], [-1.67, 3.58, 25.34], [-1.67, 2.36, 27.0], [-3.36, 1.2, 26.97], [-3.38, 4.49, 28.31], [-1.76, 3.44, 28.76], [-11.83, 2.12, 7.14], [-0.0, 1.12, 6.61], [-0.0, 4.78, 8.44], [-11.83, 3.61, 8.45], [-11.83, 2.38, 10.15], [-13.52, 1.19, 10.14], [0.0, 0.0, 11.83], [-11.83, 3.59, 11.83], [-11.83, 2.39, 13.52], [0.0, 1.2, 13.52], [0.0, 0.0, 15.21], [-11.83, 3.59, 15.21], [-11.83, 2.39, 16.9], [0.0, 1.2, 16.9], [0.0, 4.78, 18.59], [-11.83, 3.59, 18.59], [-11.83, 2.39, 20.28], [0.0, 1.2, 20.28], [0.0, 0.0, 21.97], [-11.83, 3.59, 21.97], [-11.83, 2.39, 23.66], [0.0, 1.2, 23.66], [-13.51, 0.01, 25.38], [-11.83, 3.59, 25.39], [-11.84, 2.43, 27.15], [-13.51, 1.17, 27.1], [-0.13, 4.73, 28.82], [-11.83, 3.56, 28.94], [-2.6, 3.58, 47.15], [-3.39, 3.73, 46.62], [-3.84, 2.5, 45.87], [-3.1, 0.38, 45.95], [-2.93, 1.3, 45.59], [-5.13, 2.63, 45.0], [-5.43, 3.55, 44.92], [-6.35, 1.66, 44.47], [-3.59, 2.77, 43.64], [-5.77, 0.3, 43.8], [-2.65, 2.69, 43.4], [-4.85, 0.36, 43.5], [-2.09, 4.1, 42.76], [-3.16, 1.16, 42.36], [-3.35, 0.2, 42.25], [-5.59, 3.64, 41.55], [-5.41, 2.69, 41.44], [-4.34, 4.55, 41.02], [-2.59, 3.48, 40.44], [-4.88, 1.17, 40.39], [-3.47, 3.55, 40.02], [-5.76, 1.09, 39.97], [-4.02, 2.16, 39.38], [-2.96, 0.31, 38.96], [-2.76, 1.26, 38.85], [-5.01, 2.6, 38.16], [-5.2, 3.55, 38.04], [-6.27, 1.7, 37.63], [-3.51, 2.77, 37.05], [-5.72, 0.3, 36.98], [-2.63, 2.69, 36.63], [-4.85, 0.38, 36.56], [-2.09, 4.08, 35.98], [-3.16, 1.16, 35.57], [-3.35, 0.2, 35.47], [-5.59, 3.64, 34.77], [-5.38, 2.7, 34.74], [-4.27, 4.46, 34.21], [-2.53, 3.4, 33.42], [-4.78, 1.03, 33.45], [-3.48, 3.42, 33.21], [-5.73, 0.96, 33.28], [-4.08, 2.13, 32.46], [-3.14, 0.5, 31.31], [-2.88, 1.41, 31.47], [-5.39, 2.62, 31.56], [-5.07, 3.07, 30.75], [-6.5, 1.64, 31.13], [-6.33, 0.96, 29.76], [-5.66, 1.58, 29.36], [-7.11, 3.58, 47.15], [-7.9, 3.73, 46.62], [-8.35, 2.5, 45.87], [-7.61, 0.38, 45.95], [-7.44, 1.3, 45.59], [-9.64, 2.63, 45.0], [-9.94, 3.55, 44.92], [-10.86, 1.66, 44.47], [-8.09, 2.77, 43.64], [-10.28, 0.3, 43.8], [-7.16, 2.69, 43.4], [-9.36, 0.36, 43.5], [-6.59, 4.1, 42.76], [-7.67, 1.16, 42.36], [-7.86, 0.2, 42.25], [-10.1, 3.64, 41.55], [-9.91, 2.69, 41.44], [-8.85, 4.55, 41.02], [-7.1, 3.48, 40.44], [-9.39, 1.17, 40.39], [-7.98, 3.55, 40.02], [-10.26, 1.09, 39.97], [-8.53, 2.16, 39.38], [-7.46, 0.31, 38.96], [-7.27, 1.26, 38.85], [-9.52, 2.6, 38.16], [-9.7, 3.55, 38.04], [-10.77, 1.7, 37.63], [-8.01, 2.77, 37.05], [-10.23, 0.3, 36.98], [-7.14, 2.69, 36.63], [-9.36, 0.38, 36.56], [-6.59, 4.08, 35.98], [-7.67, 1.16, 35.57], [-7.86, 0.2, 35.47], [-10.1, 3.64, 34.77], [-9.89, 2.7, 34.75], [-8.86, 4.54, 34.29], [-7.12, 3.47, 33.54], [-9.52, 1.17, 33.69], [-8.04, 3.56, 33.25], [-10.44, 1.02, 33.44], [-8.77, 2.22, 32.68], [-7.84, 0.3, 32.18], [-7.59, 1.24, 32.09], [-9.88, 2.85, 31.64], [-9.38, 3.44, 31.04], [-10.92, 2.04, 30.75], [-10.0, 0.95, 29.94], [-9.18, 1.49, 29.8], [-11.62, 3.58, 47.15], [-12.4, 3.73, 46.62], [-12.86, 2.5, 45.87], [-12.12, 0.38, 45.95], [-11.95, 1.3, 45.59], [-0.63, 2.63, 45.0], [-0.93, 3.55, 44.92], [-1.84, 1.66, 44.47], [-12.6, 2.77, 43.64], [-1.26, 0.3, 43.8], [-11.67, 2.69, 43.4], [-0.34, 0.36, 43.5], [-11.1, 4.1, 42.76], [-12.18, 1.16, 42.36], [-12.36, 0.2, 42.25], [-1.09, 3.64, 41.55], [-0.9, 2.69, 41.44], [-13.35, 4.55, 41.02], [-11.61, 3.48, 40.44], [-0.38, 1.17, 40.39], [-12.48, 3.55, 40.02], [-1.25, 1.09, 39.97], [-13.03, 2.16, 39.38], [-11.97, 0.31, 38.96], [-11.77, 1.26, 38.85], [-0.51, 2.6, 38.16], [-0.69, 3.55, 38.04], [-1.76, 1.7, 37.63], [-12.52, 2.77, 37.05], [-1.22, 0.3, 36.98], [-11.65, 2.69, 36.63], [-0.34, 0.38, 36.56], [-11.1, 4.08, 35.98], [-12.18, 1.16, 35.57], [-12.36, 0.2, 35.47], [-1.09, 3.64, 34.77], [-0.9, 2.7, 34.72], [-13.33, 4.51, 34.25], [-11.54, 3.47, 33.57], [-0.37, 1.11, 33.54], [-12.46, 3.53, 33.26], [-1.27, 0.99, 33.2], [-13.13, 2.23, 32.6], [-11.95, 0.41, 31.92], [-12.01, 1.36, 31.7], [-0.74, 2.84, 31.62], [-0.51, 3.71, 31.27], [-1.61, 1.96, 30.63], [-0.47, 0.77, 30.06], [-13.17, 1.08, 30.5]], "relaxed_positions_A": [[-8.45, 2.12, 7.14], [-10.14, 1.12, 6.61], [-10.14, 4.78, 8.44], [-8.45, 3.61, 8.45], [-8.45, 2.38, 10.15], [-10.14, 1.19, 10.14], [-10.14, 0.0, 11.83], [-8.45, 3.59, 11.83], [-8.45, 2.39, 13.52], [-10.14, 1.2, 13.52], [-10.14, 0.0, 15.21], [-8.45, 3.59, 15.21], [-8.45, 2.39, 16.9], [-10.14, 1.2, 16.9], [-10.14, 4.78, 18.59], [-8.45, 3.59, 18.59], [-8.45, 2.39, 20.28], [-10.14, 1.2, 20.28], [-10.14, 0.0, 21.97], [-8.45, 3.59, 21.97], [-8.45, 2.39, 23.66], [-10.14, 1.2, 23.66], [-10.15, 0.02, 25.37], [-8.47, 3.59, 25.36], [-8.44, 2.44, 27.08], [-10.14, 1.22, 27.08], [-10.12, 0.02, 28.78], [-8.38, 3.58, 28.86], [-5.07, 2.12, 7.14], [-6.76, 1.12, 6.61], [-6.76, 4.78, 8.44], [-5.07, 3.61, 8.45], [-5.07, 2.38, 10.15], [-6.76, 1.19, 10.14], [-6.76, 0.0, 11.83], [-5.07, 3.59, 11.83], [-5.07, 2.39, 13.52], [-6.76, 1.2, 13.52], [-6.76, 0.0, 15.21], [-5.07, 3.59, 15.21], [-5.07, 2.39, 16.9], [-6.76, 1.2, 16.9], [-6.76, 4.78, 18.59], [-5.07, 3.59, 18.59], [-5.07, 2.39, 20.28], [-6.76, 1.2, 20.28], [-6.76, 0.0, 21.97], [-5.07, 3.59, 21.97], [-5.07, 2.39, 23.66], [-6.76, 1.2, 23.66], [-6.77, 4.77, 25.32], [-5.08, 3.59, 25.32], [-5.07, 2.34, 26.94], [-6.79, 1.2, 26.98], [-6.7, 0.01, 28.64], [-5.06, 3.53, 28.65], [-1.69, 2.12, 7.14], [-3.38, 1.12, 6.61], [-3.38, 4.78, 8.44], [-1.69, 3.61, 8.45], [-1.69, 2.38, 10.15], [-3.38, 1.19, 10.14], [-3.38, 0.0, 11.83], [-1.69, 3.59, 11.83], [-1.69, 2.39, 13.52], [-3.38, 1.2, 13.52], [-3.38, 0.0, 15.21], [-1.69, 3.59, 15.21], [-1.69, 2.39, 16.9], [-3.38, 1.2, 16.9], [-3.38, 4.78, 18.59], [-1.69, 3.59, 18.59], [-1.69, 2.39, 20.28], [-3.38, 1.2, 20.28], [-3.38, 0.0, 21.97], [-1.69, 3.59, 21.97], [-1.69, 2.39, 23.66], [-3.38, 1.2, 23.66], [-3.37, 4.74, 25.31], [-1.67, 3.58, 25.34], [-1.67, 2.35, 27.0], [-3.37, 1.2, 26.98], [-3.38, 4.5, 28.3], [-1.75, 3.43, 28.77], [-11.83, 2.12, 7.14], [-0.0, 1.12, 6.61], [-0.0, 4.78, 8.44], [-11.83, 3.61, 8.45], [-11.83, 2.38, 10.15], [-13.52, 1.19, 10.14], [0.0, 0.0, 11.83], [-11.83, 3.59, 11.83], [-11.83, 2.39, 13.52], [0.0, 1.2, 13.52], [0.0, 0.0, 15.21], [-11.83, 3.59, 15.21], [-11.83, 2.39, 16.9], [0.0, 1.2, 16.9], [0.0, 4.78, 18.59], [-11.83, 3.59, 18.59], [-11.83, 2.39, 20.28], [0.0, 1.2, 20.28], [0.0, 0.0, 21.97], [-11.83, 3.59, 21.97], [-11.83, 2.39, 23.66], [0.0, 1.2, 23.66], [-13.51, 0.01, 25.37], [-11.83, 3.58, 25.4], [-11.84, 2.43, 27.15], [-13.51, 1.17, 27.11], [-0.13, 4.73, 28.84], [-11.82, 3.56, 28.97], [-2.6, 3.58, 47.18], [-3.39, 3.72, 46.65], [-3.84, 2.5, 45.9], [-3.1, 0.38, 45.98], [-2.93, 1.29, 45.62], [-5.13, 2.62, 45.03], [-5.43, 3.55, 44.95], [-6.35, 1.66, 44.5], [-3.59, 2.76, 43.67], [-5.77, 0.3, 43.83], [-2.65, 2.68, 43.42], [-4.85, 0.36, 43.53], [-2.09, 4.09, 42.79], [-3.16, 1.15, 42.39], [-3.35, 0.2, 42.28], [-5.59, 3.64, 41.58], [-5.41, 2.69, 41.47], [-4.34, 4.55, 41.05], [-2.59, 3.47, 40.47], [-4.88, 1.16, 40.42], [-3.47, 3.55, 40.05], [-5.76, 1.08, 40.0], [-4.02, 2.16, 39.41], [-2.96, 0.31, 38.99], [-2.76, 1.26, 38.88], [-5.01, 2.6, 38.19], [-5.2, 3.55, 38.07], [-6.27, 1.69, 37.66], [-3.51, 2.77, 37.08], [-5.72, 0.3, 37.01], [-2.63, 2.68, 36.66], [-4.85, 0.38, 36.59], [-2.09, 4.08, 36.01], [-3.16, 1.15, 35.6], [-3.35, 0.2, 35.5], [-5.59, 3.64, 34.8], [-5.41, 2.69, 34.71], [-4.28, 4.46, 34.23], [-2.53, 3.42, 33.42], [-4.79, 1.04, 33.49], [-3.48, 3.41, 33.26], [-5.73, 0.94, 33.27], [-4.08, 2.14, 32.48], [-3.15, 0.5, 31.32], [-2.88, 1.4, 31.52], [-5.39, 2.62, 31.6], [-5.07, 3.07, 30.77], [-6.52, 1.68, 31.13], [-6.3, 0.95, 29.78], [-5.58, 1.53, 29.4], [-7.11, 3.58, 47.18], [-7.9, 3.72, 46.65], [-8.35, 2.5, 45.9], [-7.61, 0.38, 45.98], [-7.44, 1.29, 45.62], [-9.64, 2.62, 45.03], [-9.94, 3.55, 44.95], [-10.86, 1.66, 44.5], [-8.09, 2.76, 43.67], [-10.28, 0.3, 43.83], [-7.16, 2.68, 43.42], [-9.35, 0.36, 43.53], [-6.59, 4.09, 42.79], [-7.67, 1.15, 42.39], [-7.86, 0.2, 42.28], [-10.1, 3.64, 41.58], [-9.91, 2.69, 41.47], [-8.85, 4.55, 41.05], [-7.1, 3.47, 40.47], [-9.39, 1.16, 40.42], [-7.98, 3.55, 40.05], [-10.26, 1.08, 40.0], [-8.53, 2.16, 39.41], [-7.46, 0.31, 38.99], [-7.27, 1.26, 38.88], [-9.52, 2.6, 38.19], [-9.7, 3.55, 38.07], [-10.77, 1.69, 37.66], [-8.01, 2.77, 37.08], [-10.23, 0.3, 37.01], [-7.14, 2.68, 36.66], [-9.35, 0.38, 36.59], [-6.59, 4.08, 36.01], [-7.67, 1.15, 35.6], [-7.86, 0.2, 35.5], [-10.1, 3.64, 34.8], [-9.92, 2.69, 34.74], [-8.87, 4.55, 34.3], [-7.11, 3.49, 33.56], [-9.53, 1.17, 33.72], [-8.04, 3.57, 33.28], [-10.43, 1.04, 33.41], [-8.77, 2.23, 32.69], [-7.82, 0.31, 32.18], [-7.58, 1.25, 32.12], [-9.88, 2.86, 31.68], [-9.39, 3.45, 31.08], [-10.92, 2.04, 30.79], [-10.0, 0.96, 29.97], [-9.18, 1.48, 29.84], [-11.62, 3.58, 47.18], [-12.4, 3.72, 46.65], [-12.86, 2.5, 45.9], [-12.12, 0.38, 45.98], [-11.95, 1.29, 45.62], [-0.62, 2.62, 45.03], [-0.93, 3.55, 44.95], [-1.84, 1.66, 44.5], [-12.6, 2.76, 43.67], [-1.26, 0.3, 43.83], [-11.67, 2.68, 43.42], [-0.34, 0.36, 43.53], [-11.1, 4.09, 42.79], [-12.18, 1.15, 42.39], [-12.36, 0.2, 42.28], [-1.09, 3.64, 41.58], [-0.9, 2.69, 41.47], [-13.35, 4.55, 41.05], [-11.61, 3.47, 40.47], [-0.38, 1.16, 40.42], [-12.48, 3.55, 40.05], [-1.25, 1.08, 40.0], [-13.03, 2.16, 39.41], [-11.97, 0.31, 38.99], [-11.77, 1.26, 38.88], [-0.51, 2.6, 38.19], [-0.69, 3.55, 38.07], [-1.76, 1.69, 37.66], [-12.52, 2.77, 37.08], [-1.22, 0.3, 37.01], [-11.64, 2.68, 36.66], [-0.34, 0.38, 36.59], [-11.1, 4.08, 36.01], [-12.18, 1.15, 35.6], [-12.36, 0.2, 35.5], [-1.09, 3.64, 34.8], [-0.92, 2.69, 34.7], [-13.34, 4.51, 34.27], [-11.54, 3.48, 33.59], [-0.38, 1.12, 33.57], [-12.47, 3.53, 33.3], [-1.27, 0.99, 33.21], [-13.14, 2.23, 32.62], [-11.97, 0.41, 31.96], [-11.99, 1.37, 31.77], [-0.76, 2.84, 31.65], [-0.51, 3.7, 31.29], [-1.62, 1.95, 30.64], [-0.47, 0.77, 30.08], [-13.17, 1.1, 30.49]], "largest_force_eV_per_A": 0.1}, "notes_on_the_results": {"warnings": ["BeO₂H₂'s bare levels, and so the dipole, are those of its partly filled plane, and may be far from a real surface's. So may the line-up, where the crystals hardly bond.", "The joined cell has rearranged, moving an atom of H in BeO₂H₂ by 1.4 Å, and another search could end elsewhere."]}, "run_times": ["structure search with the learned potential PET-MAD and D3 (262 atoms): 1,018 s on 16 vCPUs (AMD EPYC).", "r²SCAN+rVV10 potentials and edges of a bulk crystal in our DFT code, 2 runs (2 to 20 atoms): 4 to 7 s each on 16 vCPUs (AMD EPYC).", "HSE06 band edges of a bulk crystal in our DFT code, 2 runs (2 to 20 atoms): 8 to 13 s each on 16 vCPUs (Intel Xeon).", "r²SCAN+rVV10 relaxation of a slab in our DFT code, 5 runs (112 to 262 atoms): 119 to 1,278 s each on 16 vCPUs (AMD EPYC, Intel Xeon).", "r²SCAN+rVV10 single point of a slab in our DFT code, 5 runs (112 to 262 atoms): 51 to 371 s each on 16 vCPUs (AMD EPYC, Intel Xeon)."]}